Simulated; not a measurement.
{"material": "amorphous Si₅₆Al₂₅Ta₁₉ oxynitride with 29% N", "family": "silicate, aluminate and oxynitride glasses", "design": {"Al": 25, "Mg": 0, "Sr": 0, "La": 0, "Y": 0, "Sc": 0, "Ta": 19, "Ti": 0, "nitrogen": 29}, "nominal_atomic_percent": {"Si": 20.58, "Al": 9.19, "Ta": 6.98, "O": 44.9, "N": 18.34}, "method": "One small cell of this glass, which a learned potential quenched from the melt. r²SCAN in the DFT code relaxed the atoms without spin, in a cell whose volume the potential had set, and HSE06 was run on the result. A gap lies between a cell's highest filled and lowest empty levels at Γ, so tail and defect states count. The formation energy is from the elements' crystals and O₂ and N₂ molecules, with no correction. The quench is many orders of magnitude faster than any real melt's, and the glass has no hydrogen or pores, so a deposited film may be denser or lighter. This composition may crystallise, unmix or lose nitrogen when it is really melted.", "check_against_measurements": "None of these values has been checked against measurements.", "atoms_in_the_cell": {"Al": 7, "N": 15, "O": 35, "Si": 16, "Ta": 6}, "shows_crystalline_order": false, "formation_energy_ev_per_atom": -2.295, "r2scan_gap_ev": 3.483, "hse06_gap_ev": 4.434, "relaxation": {"converged": true, "steps": 8, "energy_change_ev": -0.185, "largest_force_left_ev_per_angstrom": 0.019}, "structure_from_the_learned_potential": {"cubic_cell_side_angstrom": 10.208, "positions_angstrom": {"Al": [[2.249, 4.133, 9.376], [5.035, 4.946, 5.942], [3.633, 2.347, 5.141], [9.703, 9.976, 9.58], [2.272, 5.497, 1.839], [2.478, 7.379, 9.849], [9.648, 3.18, 1.198]], "N": [[2.172, 2.4, 4.01], [6.814, 6.674, 0.852], [1.795, 5.754, 0.042], [10.146, 7.321, 8.274], [3.028, 1.497, 1.438], [2.445, 8.343, 8.257], [5.151, 9.068, 7.385], [4.378, 9.369, 2.29], [4.182, 1.297, 6.528], [9.025, 4.759, 0.406], [0.464, 8.271, 5.93], [9.718, 8.009, 3.387], [8.596, 5.355, 7.604], [6.255, 7.542, 3.267], [7.251, 9.788, 2.683]], "O": [[8.187, 2.731, 7.825], [6.926, 0.685, 6.604], [5.415, 5.015, 4.263], [9.924, 2.66, 2.871], [1.115, 3.143, 0.476], [9.629, 5.815, 5.078], [4.391, 7.603, 9.638], [8.419, 1.97, 0.913], [2.148, 8.601, 3.755], [0.333, 0.3, 4.179], [6.29, 9.168, 0.093], [5.418, 9.722, 4.799], [0.98, 5.638, 2.949], [5.06, 6.559, 6.469], [6.734, 4.448, 9.378], [0.741, 0.62, 0.216], [3.376, 4.16, 2.062], [8.86, 9.069, 0.732], [2.173, 8.332, 1.076], [4.598, 2.347, 3.655], [3.911, 4.358, 8.828], [3.735, 3.781, 6.2], [5.634, 1.26, 1.102], [2.703, 2.23, 9.029], [6.67, 7.211, 8.498], [0.21, 9.935, 8.018], [7.47, 7.808, 6.2], [6.439, 4.425, 1.786], [0.961, 4.343, 8.183], [5.877, 1.854, 8.673], [3.888, 10.148, 9.732], [8.079, 0.425, 9.084], [6.094, 3.989, 6.987], [8.475, 6.024, 2.713], [3.599, 6.703, 2.418]], "Si": [[0.637, 8.873, 4.349], [9.848, 6.268, 3.526], [7.429, 4.182, 7.93], [1.896, 1.696, 0.194], [7.315, 1.383, 8.011], [4.271, 0.387, 1.072], [3.956, 8.984, 8.588], [0.927, 8.586, 7.55], [0.702, 1.774, 3.704], [6.06, 7.641, 7.05], [6.064, 7.643, 9.91], [5.395, 0.146, 6.281], [5.772, 9.181, 3.328], [3.035, 8.321, 2.424], [3.339, 2.648, 2.685], [7.338, 5.03, 0.553]], "Ta": [[8.072, 7.958, 2.23], [10.072, 5.521, 9.077], [5.501, 5.872, 2.66], [4.372, 2.76, 7.923], [7.331, 0.465, 0.929], [9.118, 6.914, 6.538]]}}, "structure_relaxed_by_dft": {"cubic_cell_side_angstrom": 10.208, "positions_angstrom": {"Al": [[2.269, 4.148, 9.353], [5.004, 4.969, 5.98], [3.639, 2.335, 5.135], [9.699, 10.014, 9.568], [2.259, 5.48, 1.828], [2.496, 7.356, 9.84], [9.652, 3.157, 1.178]], "N": [[2.166, 2.391, 4.031], [6.835, 6.711, 0.859], [1.806, 5.739, 0.04], [10.173, 7.264, 8.235], [3.012, 1.491, 1.461], [2.453, 8.352, 8.268], [5.163, 9.086, 7.407], [4.392, 9.36, 2.301], [4.194, 1.319, 6.527], [9.021, 4.72, 0.37], [0.475, 8.251, 5.923], [9.716, 7.985, 3.394], [8.581, 5.362, 7.634], [6.304, 7.549, 3.319], [7.25, 9.789, 2.653]], "O": [[8.184, 2.756, 7.866], [6.935, 0.72, 6.596], [5.354, 5.032, 4.283], [9.944, 2.618, 2.847], [1.133, 3.151, 0.492], [9.567, 5.779, 5.042], [4.397, 7.627, 9.64], [8.425, 1.936, 0.905], [2.149, 8.602, 3.741], [0.334, 0.289, 4.184], [6.283, 9.196, 0.036], [5.426, 9.741, 4.812], [0.963, 5.608, 2.935], [5.041, 6.595, 6.458], [6.711, 4.463, 9.417], [0.759, 0.636, 0.188], [3.352, 4.146, 2.086], [8.863, 9.079, 0.718], [2.178, 8.311, 1.079], [4.598, 2.331, 3.651], [3.893, 4.413, 8.735], [3.727, 3.778, 6.195], [5.619, 1.269, 1.126], [2.725, 2.276, 9.045], [6.659, 7.186, 8.494], [0.201, 9.895, 8.015], [7.46, 7.785, 6.206], [6.434, 4.442, 1.818], [0.938, 4.279, 8.192], [5.884, 1.871, 8.673], [3.881, 10.167, 9.745], [8.074, 0.432, 9.071], [6.081, 3.996, 7.015], [8.48, 6.022, 2.641], [3.647, 6.697, 2.407]], "Si": [[0.631, 8.859, 4.349], [9.831, 6.247, 3.504], [7.415, 4.196, 7.975], [1.906, 1.717, 0.187], [7.327, 1.399, 8.007], [4.252, 0.381, 1.089], [3.96, 8.989, 8.608], [0.929, 8.548, 7.549], [0.714, 1.756, 3.701], [6.054, 7.647, 7.061], [6.07, 7.656, 9.907], [5.402, 0.165, 6.301], [5.79, 9.188, 3.349], [3.041, 8.312, 2.42], [3.325, 2.646, 2.711], [7.345, 5.051, 0.594]], "Ta": [[8.097, 7.983, 2.201], [10.081, 5.483, 9.064], [5.525, 5.902, 2.71], [4.398, 2.789, 7.916], [7.291, 0.471, 0.902], [9.112, 6.884, 6.508]]}}, "run_times": ["a learned potential's quench at 7 K/ps in LAMMPS, 4 melts to a run, 4 runs (400 atoms): 2,966 to 3,001 s each on 4 vCPUs (AMD EPYC).", "a learned potential's quench of 6 small cells in LAMMPS (82 atoms): 177 s on 4 vCPUs (AMD EPYC).", "r²SCAN relaxation, 6 runs (79 to 82 atoms): 32 to 54 s each on 16 vCPUs (Intel Xeon).", "r²SCAN single point, 6 runs (79 to 82 atoms): 8 to 11 s each on 16 vCPUs (Intel Xeon).", "HSE06 single point, 6 runs (79 to 82 atoms): 16 to 26 s each on 16 vCPUs (Intel Xeon)."]}